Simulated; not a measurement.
{"material": "F-43m SiC(110) on Fm-3m LuN(100)", "family": "junctions of semiconductors and insulators", "design": {"substrate": "LuN", "film": "SiC", "fit": 1}, "method": "One abrupt interface between two stoichiometric slabs in vacuum, at 0 K, with the film strained to the substrate. Indices are on the axes of each space group's standard setting. Each crystal was relaxed beforehand in r²SCAN+rVV10 in VASP. The learned potential PET-MAD ranked its faces and endings, and with D3 chose the arrangement, and but for magnetic metals and some other magnets set the film's thinning and inner displacements and each slab's far face, which DFT holds as they are. r²SCAN+rVV10 in our DFT code (PAW, 480 eV, dipole correction) relaxed up to 6 Å on each side of the interface, and the same atoms of each slab alone, for up to three pairs of endings. The values are those of the pair with the highest work of separation less the cost of its two cuts, which is the potential's less what the bare slabs gain in DFT. Band edges are those of the unstrained bulk crystals in HSE06, plus any spin–orbit shift from r²SCAN in VASP, lined up by the atoms' potentials in each slab's middle, and followed to the interface along any field there.", "check_against_measurements": {"summary": "The valence offsets were compared with published measurements on 103 pairs, whatever face was measured, and the conduction offsets on 40, many of them derived from measured gaps. They were 0.91 and 0.93 eV off (root mean square). Half of the valence offsets were within 0.38 eV, but 19 missed by over 1 eV, and the worst by 3.9 eV. Sorted afterwards, those with a face that is said to be made neutral by a partly filled plane, or with a warning of a field, did no better than predicting no change, and those with a gap of over 6 eV were about 1.2 eV off. The work and the dipole are unchecked. About a fifth of the library was added after this comparison: most of its magnets, ordered alloys and semimetals, every crystal of over 24 atoms, and those with Pr, Nd or a noble gas.", "properties": {"valence offset": {"bar": "missed, with a mean error in a change of 0.92 eV, against a bar of 0.35 and 1.76 for predicting no change", "least_change_taken_as_resolved": "0.95 eV"}, "conduction offset": {"bar": "missed, with a mean error in a change of 0.70 eV, against a bar of 0.35 and 1.42 for predicting no change", "least_change_taken_as_resolved": "0.95 eV"}}}, "known_limit": "Where our DFT code holds a lanthanide's 4f shell in the core, it uses pslibrary's PAW files with an added f projector. That projector was set by agreement with VASP, so a repeat in VASP isn't wholly independent. Our DFT code often warns that a k-mesh, which is shifted off Γ, lacks the crystal's symmetry. For 107 bulk crystals with that warning, the HSE06 gaps were within 0.1 eV of VASP's. Its effect on the slabs is untested.", "warnings": ["The 4f electrons of Lu are held in the core, as for a trivalent atom, by pslibrary's PAW files with an added f projector that was set by agreement with VASP.", "Nothing tests how far the two crystals would react in time, or whether this interface could be grown. Other faces, endings or oxygen contents can give very different values."], "caution": "Some of these results are doubtful; see the notes after them.", "substrate": {"formula": "LuN", "space_group": "Fm-3m", "lattice_lengths_A": [4.716, 4.716, 4.716], "face": "(100)", "cells_in_the_ending": 1, "outer_planes_before_relaxing": "LuN, LuN at 2.4 Å", "on_the_relaxed_bare_face": "each element's outermost atom lies at a depth of 0.0 Å for Lu and 0.0 Å for N", "hse06_gap_eV": 1.06, "r2scan_rvv10_gap_without_spin_orbit_coupling_eV": 0.58, "spin_orbit_coupling_included": true, "bare_ionisation_energy_eV": 3.95, "bare_electron_affinity_eV": 2.88}, "film": {"formula": "SiC", "space_group": "F-43m", "lattice_lengths_A": [4.35, 4.35, 4.35], "face": "(110)", "cells_in_the_ending": 1, "outer_planes_before_relaxing": "SiC, SiC at 1.5 Å", "on_the_relaxed_bare_face": "each element's outermost atom lies at a depth of 0.0 Å for C and 0.2 Å for Si", "note": "The lattice lengths are the unstrained crystal's, and the bare levels the strained film's.", "hse06_gap_eV": 2.22, "r2scan_rvv10_gap_without_spin_orbit_coupling_eV": 1.68, "spin_orbit_coupling_included": false, "bare_ionisation_energy_eV": 6.71, "bare_electron_affinity_eV": 4.49}, "fit": "5 cells of SiC(110) on 6 of LuN(100), with [1-11] along [01-3], in 66.7 Å² and 240 atoms; the film is strained by +2.8% and −3.0% in the plane and −0.5% along its normal", "values": {"valence_offset_eV": -0.66, "conduction_offset_eV": 0.5, "work_of_separation_J_per_m2": 1.35, "shortest_distance_across_A": 1.83, "interface_dipole_eV": 2.1, "alignment": "straddling (type I), with the lower conduction edge in LuN and the higher valence edge in LuN"}, "standard_errors": {}, "definitions": {"valence_offset_eV": "The film's valence edge less the substrate's.", "conduction_offset_eV": "The film's conduction edge less the substrate's.", "work_of_separation_J_per_m2": "The energy to part the interface into two relaxed slabs, with the film still strained.", "shortest_distance_across_A": "The shortest distance between an atom of the substrate and one of the film.", "interface_dipole_eV": "How far joining raises the film's levels against the substrate's, from where a common vacuum level puts them."}, "search": ["the learned potential PET-MAD, with D3's dispersion, relaxed 32 placings, and has a work of separation of 1.64 J/m² for this one", "LuN ends, before relaxing and in one cell of its face, in LuN, LuN at 2.4 Å", "SiC ends, before relaxing and in one cell of its face, in SiC, SiC at 1.5 Å"], "other_endings": [], "bonding": "shortest distance across 1.83 Å (Si–N, the film's atom first); contacts within 1.17 times their covalent radii and 0.7 Å of both atoms' shortest: Si–N 3.0 per nm² at 1.83–1.84 Å, C–Lu 9.0 per nm² at 2.39–2.95 Å, Si–Lu 6.0 per nm² at 2.80–3.24 Å", "structure": {"cell_A": [[3.335, 6.669, 0.0], [-6.669, 6.669, 0.0], [0.0, 0.0, 53.76]], "symbols": "Lu N Lu N Lu N Lu N Lu N Lu N Lu N Lu N Lu N Lu N Lu N Lu N Lu N Lu N Lu N Lu N Lu N Lu N Lu N Lu N Lu N Lu N Lu N Lu N Lu N Lu N Lu N Lu N Lu N Lu N Lu N Lu N Lu N Lu N Lu N Lu N Lu N Lu N Lu N Lu N Lu N Lu N Lu N Lu N Lu N Lu N Lu N Lu N Lu N Lu N Lu N Lu N Lu N Lu N Lu N Lu N Lu N Lu N Lu N Lu N Si C Si C Si C Si C Si C Si C Si C Si C Si C Si C Si C Si C Si C Si C Si C Si C Si C Si C Si C Si C Si C Si C Si C Si C Si C Si C Si C Si C Si C Si C Si C Si C Si C Si C Si C Si C Si C Si C Si C Si C Si C Si C Si C Si C Si C Si C Si C Si C Si C Si C Si C Si C Si C Si C Si C Si C Si C Si C Si C Si C", "substrate_atoms": 120, "positions_from_the_learned_potential_A": [[-1.67, 5.0, 6.74], [0.0, 6.67, 6.74], [-3.33, 3.33, 9.04], [-1.67, 5.0, 9.02], [-1.67, 5.0, 11.38], [-0.0, 3.33, 11.38], [-0.0, 10.0, 13.74], [-1.67, 5.0, 13.74], [-1.67, 5.0, 16.1], [-0.0, 10.0, 16.1], [-0.0, 10.0, 18.46], [-1.67, 5.0, 18.46], [-1.67, 5.0, 20.81], [-0.0, 10.0, 20.81], [-0.0, 10.0, 23.17], [-1.67, 5.0, 23.17], [-1.69, 4.99, 25.51], [-0.01, 10.01, 25.54], [-3.29, 3.34, 28.07], [-1.75, 5.04, 27.67], [-1.67, 8.34, 6.74], [-3.33, 3.34, 6.74], [-3.33, 6.67, 9.04], [-1.67, 8.34, 9.02], [-1.67, 8.34, 11.38], [-0.0, 6.67, 11.38], [-3.33, 6.67, 13.74], [-1.67, 8.34, 13.74], [-1.67, 8.34, 16.1], [-3.33, 6.67, 16.1], [-3.33, 6.67, 18.46], [-1.67, 8.34, 18.46], [-1.67, 8.34, 20.81], [-3.33, 6.67, 20.81], [-3.33, 6.67, 23.17], [-1.67, 8.34, 23.17], [-1.62, 8.35, 25.53], [-3.37, 6.65, 25.53], [-3.31, 6.78, 27.81], [-1.6, 8.26, 27.76], [-5.0, 5.0, 6.74], [-3.33, 6.67, 6.74], [-3.33, 10.0, 9.04], [-5.0, 5.0, 9.02], [-1.67, 11.67, 11.38], [-0.0, 10.0, 11.38], [-3.33, 10.0, 13.74], [-1.67, 11.67, 13.74], [-1.67, 11.67, 16.1], [-3.33, 10.0, 16.1], [-3.33, 10.0, 18.46], [-1.67, 11.67, 18.46], [-1.67, 11.67, 20.81], [-3.33, 10.0, 20.81], [-3.33, 10.0, 23.17], [-5.0, 5.0, 23.17], [-1.69, 11.66, 25.47], [-3.29, 10.03, 25.5], [-3.39, 9.92, 27.83], [-1.9, 11.67, 28.38], [-5.0, 8.34, 6.74], [-3.33, 10.0, 6.74], [-6.67, 6.67, 9.04], [-5.0, 8.34, 9.02], [-5.0, 8.34, 11.38], [-3.33, 6.67, 11.38], [0.0, 0.0, 13.74], [-5.0, 8.34, 13.74], [-5.0, 8.34, 16.1], [0.0, 0.0, 16.1], [0.0, 0.0, 18.46], [-5.0, 8.34, 18.46], [-5.0, 8.34, 20.81], [0.0, 0.0, 20.81], [0.0, 0.0, 23.17], [-5.0, 8.34, 23.17], [-5.03, 8.32, 25.49], [3.32, 6.68, 25.56], [3.31, 6.68, 28.15], [-4.97, 8.35, 27.64], [1.67, 5.0, 6.74], [-6.67, 6.67, 6.74], [0.0, 3.33, 9.04], [1.67, 5.0, 9.02], [1.67, 5.0, 11.38], [-3.33, 10.0, 11.38], [0.0, 3.33, 13.74], [1.67, 5.0, 13.74], [1.67, 5.0, 16.1], [0.0, 3.33, 16.1], [0.0, 3.33, 18.46], [1.67, 5.0, 18.46], [1.67, 5.0, 20.81], [0.0, 3.33, 20.81], [0.0, 3.33, 23.17], [1.67, 5.0, 23.17], [1.69, 5.03, 25.53], [-0.03, 3.32, 25.53], [0.09, 3.39, 27.83], [1.66, 4.95, 27.74], [-1.67, 1.67, 6.74], [0.0, 3.34, 6.74], [0.0, 6.67, 9.04], [-1.67, 1.67, 9.02], [-1.67, 1.67, 11.38], [3.33, 6.67, 11.38], [0.0, 6.67, 13.74], [-1.67, 1.67, 13.74], [1.67, 8.34, 16.1], [0.0, 6.67, 16.1], [0.0, 6.67, 18.46], [1.67, 8.34, 18.46], [-1.67, 1.67, 20.81], [0.0, 6.67, 20.81], [0.0, 6.67, 23.17], [1.67, 8.34, 23.17], [1.67, 8.33, 25.47], [0.04, 6.69, 25.55], [-0.07, 6.52, 27.95], [-1.54, 1.94, 28.41], [-5.11, 6.88, 46.77], [-3.38, 6.77, 47.02], [-2.87, 5.75, 45.57], [-5.71, 8.1, 45.52], [-5.21, 7.08, 43.96], [-3.36, 6.74, 43.99], [-2.87, 5.75, 42.46], [-5.7, 8.08, 42.46], [-5.2, 7.08, 40.93], [-3.37, 6.74, 40.93], [-2.87, 5.75, 39.4], [-5.7, 8.07, 39.4], [-5.2, 7.08, 37.87], [-3.37, 6.74, 37.87], [-2.87, 5.75, 36.34], [-5.7, 8.07, 36.34], [-5.21, 7.08, 34.81], [-3.37, 6.76, 34.82], [-2.88, 5.76, 33.32], [-5.7, 8.06, 33.28], [-5.25, 7.1, 31.69], [-3.39, 6.79, 31.72], [-2.73, 5.52, 30.55], [-5.86, 8.11, 30.24], [-0.44, 4.21, 46.77], [1.28, 4.1, 47.02], [-4.87, 9.75, 45.57], [-1.05, 5.43, 45.52], [-0.54, 4.41, 43.96], [1.3, 4.07, 43.99], [-4.87, 9.75, 42.46], [-1.03, 5.41, 42.46], [-0.54, 4.41, 40.93], [1.3, 4.07, 40.93], [-4.87, 9.75, 39.4], [-1.03, 5.4, 39.4], [-0.54, 4.41, 37.87], [1.3, 4.07, 37.87], [-4.87, 9.75, 36.34], [-1.03, 5.4, 36.34], [-0.54, 4.4, 34.83], [1.3, 4.07, 34.83], [-4.87, 9.74, 33.32], [-1.04, 5.4, 33.31], [-0.52, 4.38, 31.77], [1.3, 4.07, 31.79], [-4.83, 9.55, 30.49], [-0.97, 5.44, 30.31], [-2.44, 8.22, 46.77], [-0.72, 8.1, 47.02], [-0.21, 7.08, 45.57], [-3.05, 9.43, 45.52], [-2.54, 8.41, 43.96], [-0.7, 8.07, 43.99], [-0.2, 7.08, 42.46], [-3.03, 9.41, 42.46], [-2.54, 8.41, 40.93], [-0.7, 8.07, 40.93], [-0.2, 7.08, 39.4], [-3.03, 9.41, 39.4], [-2.54, 8.41, 37.87], [-0.7, 8.07, 37.87], [-0.2, 7.08, 36.34], [-3.03, 9.41, 36.34], [-2.54, 8.43, 34.81], [-0.7, 8.08, 34.84], [-0.2, 7.07, 33.36], [-3.03, 9.41, 33.27], [-2.56, 8.47, 31.69], [-0.73, 8.12, 31.84], [-0.07, 6.9, 30.71], [-3.07, 9.51, 30.22], [2.23, 5.55, 46.77], [-2.72, 12.1, 47.02], [-2.21, 11.08, 45.57], [1.62, 6.76, 45.52], [2.13, 5.75, 43.96], [-2.7, 12.07, 43.99], [-2.2, 11.09, 42.46], [1.64, 6.74, 42.46], [2.13, 5.75, 40.93], [-2.7, 12.07, 40.93], [-2.2, 11.08, 39.4], [1.64, 6.74, 39.4], [2.13, 5.75, 37.87], [-2.7, 12.07, 37.87], [-2.2, 11.08, 36.34], [1.64, 6.74, 36.34], [2.13, 5.75, 34.82], [-2.7, 12.07, 34.79], [-2.2, 11.09, 33.25], [1.64, 6.72, 33.28], [2.16, 5.71, 31.72], [-2.67, 12.08, 31.66], [-2.05, 11.07, 30.12], [1.62, 6.71, 30.26], [0.23, 9.55, 46.77], [-1.38, 2.77, 47.02], [-0.87, 1.75, 45.57], [-3.71, 4.1, 45.52], [0.13, 9.75, 43.96], [-1.36, 2.73, 43.99], [-0.87, 1.75, 42.46], [-3.7, 4.08, 42.46], [0.13, 9.75, 40.93], [-1.36, 2.74, 40.93], [-0.87, 1.75, 39.4], [-3.7, 4.07, 39.4], [0.13, 9.75, 37.87], [-1.36, 2.74, 37.87], [-0.87, 1.75, 36.34], [-3.7, 4.07, 36.34], [0.13, 9.76, 34.83], [-1.36, 2.73, 34.8], [-0.86, 1.73, 33.26], [-3.7, 4.09, 33.32], [0.15, 9.75, 31.82], [-1.38, 2.74, 31.73], [-1.02, 1.7, 30.17], [-3.63, 4.02, 30.33]], "relaxed_positions_A": [[-1.67, 5.0, 6.74], [0.0, 6.67, 6.74], [-3.33, 3.33, 9.04], [-1.67, 5.0, 9.02], [-1.67, 5.0, 11.38], [0.0, 3.33, 11.38], [0.0, 10.0, 13.74], [-1.67, 5.0, 13.74], [-1.67, 5.0, 16.1], [0.0, 10.0, 16.1], [0.0, 10.0, 18.46], [-1.67, 5.0, 18.46], [-1.67, 5.0, 20.81], [0.0, 10.0, 20.81], [0.0, 10.0, 23.17], [-1.67, 5.0, 23.17], [-1.7, 4.98, 25.52], [-0.0, 10.0, 25.53], [-3.27, 3.34, 28.1], [-1.83, 5.09, 27.68], [-1.67, 8.34, 6.74], [-3.33, 3.34, 6.74], [-3.33, 6.67, 9.04], [-1.67, 8.34, 9.02], [-1.67, 8.34, 11.38], [0.0, 6.67, 11.38], [-3.33, 6.67, 13.74], [-1.67, 8.34, 13.74], [-1.67, 8.34, 16.1], [-3.33, 6.67, 16.1], [-3.33, 6.67, 18.46], [-1.67, 8.34, 18.46], [-1.67, 8.34, 20.81], [-3.33, 6.67, 20.81], [-3.33, 6.67, 23.17], [-1.67, 8.34, 23.17], [-1.62, 8.36, 25.54], [-3.39, 6.65, 25.53], [-3.33, 6.8, 27.8], [-1.57, 8.24, 27.75], [-5.0, 5.0, 6.74], [-3.33, 6.67, 6.74], [-3.33, 10.0, 9.04], [-5.0, 5.0, 9.02], [-1.67, 11.67, 11.38], [0.0, 10.0, 11.38], [-3.33, 10.0, 13.74], [-1.67, 11.67, 13.74], [-1.67, 11.67, 16.1], [-3.33, 10.0, 16.1], [-3.33, 10.0, 18.46], [-1.67, 11.67, 18.46], [-1.67, 11.67, 20.81], [-3.33, 10.0, 20.81], [-3.33, 10.0, 23.17], [-5.0, 5.0, 23.17], [-1.68, 11.66, 25.47], [-3.27, 10.04, 25.49], [-3.37, 9.94, 27.83], [-1.92, 11.68, 28.43], [-5.0, 8.34, 6.74], [-3.33, 10.0, 6.74], [-6.67, 6.67, 9.04], [-5.0, 8.34, 9.02], [-5.0, 8.34, 11.38], [-3.33, 6.67, 11.38], [0.0, 0.0, 13.74], [-5.0, 8.34, 13.74], [-5.0, 8.34, 16.1], [0.0, 0.0, 16.1], [0.0, 0.0, 18.46], [-5.0, 8.34, 18.46], [-5.0, 8.34, 20.81], [0.0, 0.0, 20.81], [0.0, 0.0, 23.17], [-5.0, 8.34, 23.17], [-5.04, 8.31, 25.49], [3.32, 6.68, 25.55], [3.3, 6.68, 28.17], [-4.97, 8.41, 27.63], [1.67, 5.0, 6.74], [-6.67, 6.67, 6.74], [0.0, 3.33, 9.04], [1.67, 5.0, 9.02], [1.67, 5.0, 11.38], [-3.33, 10.0, 11.38], [0.0, 3.33, 13.74], [1.67, 5.0, 13.74], [1.67, 5.0, 16.1], [0.0, 3.33, 16.1], [0.0, 3.33, 18.46], [1.67, 5.0, 18.46], [1.67, 5.0, 20.81], [0.0, 3.33, 20.81], [0.0, 3.33, 23.17], [1.67, 5.0, 23.17], [1.69, 5.04, 25.54], [-0.05, 3.31, 25.53], [0.11, 3.36, 27.82], [1.67, 4.95, 27.74], [-1.67, 1.67, 6.74], [0.0, 3.34, 6.74], [0.0, 6.67, 9.04], [-1.67, 1.67, 9.02], [-1.67, 1.67, 11.38], [3.33, 6.67, 11.38], [0.0, 6.67, 13.74], [-1.67, 1.67, 13.74], [1.67, 8.34, 16.1], [0.0, 6.67, 16.1], [0.0, 6.67, 18.46], [1.67, 8.34, 18.46], [-1.67, 1.67, 20.81], [0.0, 6.67, 20.81], [0.0, 6.67, 23.17], [1.67, 8.34, 23.17], [1.66, 8.33, 25.47], [0.05, 6.68, 25.54], [-0.11, 6.5, 27.93], [-1.53, 1.99, 28.49], [-5.1, 6.87, 46.81], [-3.37, 6.76, 47.06], [-2.86, 5.74, 45.61], [-5.7, 8.08, 45.56], [-5.19, 7.07, 44.0], [-3.35, 6.72, 44.03], [-2.86, 5.74, 42.5], [-5.69, 8.06, 42.5], [-5.19, 7.07, 40.97], [-3.35, 6.72, 40.97], [-2.86, 5.73, 39.44], [-5.69, 8.06, 39.44], [-5.19, 7.07, 37.91], [-3.35, 6.72, 37.91], [-2.86, 5.73, 36.38], [-5.69, 8.06, 36.38], [-5.2, 7.07, 34.85], [-3.36, 6.74, 34.85], [-2.86, 5.74, 33.34], [-5.68, 8.05, 33.32], [-5.24, 7.09, 31.72], [-3.38, 6.77, 31.73], [-2.7, 5.5, 30.57], [-5.84, 8.1, 30.27], [-0.43, 4.2, 46.81], [1.3, 4.09, 47.06], [-4.86, 9.74, 45.61], [-1.03, 5.42, 45.56], [-0.52, 4.4, 44.0], [1.32, 4.05, 44.03], [-4.86, 9.74, 42.5], [-1.02, 5.4, 42.5], [-0.52, 4.4, 40.97], [1.32, 4.06, 40.97], [-4.86, 9.74, 39.44], [-1.02, 5.39, 39.44], [-0.52, 4.4, 37.91], [1.32, 4.06, 37.91], [-4.86, 9.74, 36.38], [-1.02, 5.39, 36.38], [-0.53, 4.39, 34.86], [1.31, 4.06, 34.86], [-4.85, 9.72, 33.35], [-1.02, 5.38, 33.35], [-0.5, 4.36, 31.81], [1.32, 4.05, 31.81], [-4.8, 9.54, 30.5], [-0.94, 5.41, 30.34], [-2.43, 8.2, 46.81], [-0.7, 8.09, 47.06], [-0.19, 7.07, 45.61], [-3.03, 9.42, 45.56], [-2.53, 8.4, 44.0], [-0.69, 8.06, 44.03], [-0.19, 7.07, 42.5], [-3.02, 9.4, 42.5], [-2.53, 8.4, 40.97], [-0.69, 8.06, 40.97], [-0.19, 7.07, 39.44], [-3.02, 9.39, 39.44], [-2.53, 8.4, 37.91], [-0.69, 8.06, 37.91], [-0.19, 7.07, 36.38], [-3.02, 9.39, 36.38], [-2.53, 8.42, 34.84], [-0.69, 8.07, 34.87], [-0.19, 7.05, 33.38], [-3.01, 9.4, 33.3], [-2.54, 8.45, 31.7], [-0.71, 8.1, 31.85], [-0.05, 6.88, 30.7], [-3.05, 9.49, 30.23], [2.24, 5.53, 46.81], [-2.7, 12.09, 47.06], [-2.19, 11.07, 45.61], [1.63, 6.75, 45.56], [2.14, 5.73, 44.0], [-2.69, 12.06, 44.03], [-2.19, 11.07, 42.5], [1.65, 6.73, 42.5], [2.14, 5.73, 40.97], [-2.69, 12.06, 40.97], [-2.19, 11.07, 39.44], [1.65, 6.72, 39.44], [2.14, 5.73, 37.91], [-2.69, 12.06, 37.91], [-2.19, 11.07, 36.38], [1.65, 6.72, 36.38], [2.15, 5.73, 34.85], [-2.69, 12.06, 34.84], [-2.19, 11.08, 33.28], [1.66, 6.71, 33.32], [2.17, 5.71, 31.75], [-2.66, 12.07, 31.7], [-2.04, 11.07, 30.15], [1.65, 6.7, 30.29], [0.24, 9.54, 46.81], [-1.37, 2.75, 47.06], [-0.86, 1.73, 45.61], [-3.7, 4.08, 45.56], [0.14, 9.73, 44.0], [-1.35, 2.72, 44.03], [-0.86, 1.74, 42.5], [-3.69, 4.06, 42.5], [0.14, 9.74, 40.97], [-1.35, 2.72, 40.97], [-0.86, 1.73, 39.44], [-3.69, 4.06, 39.44], [0.14, 9.74, 37.91], [-1.35, 2.72, 37.91], [-0.86, 1.73, 36.38], [-3.69, 4.06, 36.38], [0.14, 9.74, 34.86], [-1.35, 2.71, 34.84], [-0.85, 1.72, 33.3], [-3.69, 4.07, 33.35], [0.16, 9.74, 31.84], [-1.37, 2.73, 31.78], [-0.99, 1.7, 30.21], [-3.62, 4.01, 30.36]], "largest_force_eV_per_A": 0.039}, "notes_on_the_results": {"warnings": ["Alone, the slab of SiC has states deep in its gap, as a face that isn't fully reconstructed does. Its bare levels, the dipole and the work may therefore be far from a real surface's, and so may the line-up where the crystals hardly bond."]}, "run_times": ["structure search with the learned potential PET-MAD and D3 (240 atoms): 669 s on 16 vCPUs (AMD EPYC).", "r²SCAN+rVV10 potentials and edges of a bulk crystal in our DFT code (2 atoms): 7 s on 16 vCPUs (AMD EPYC).", "HSE06 band edges of a bulk crystal in our DFT code (2 atoms): 9 s on 16 vCPUs (AMD EPYC).", "r²SCAN+rVV10 potentials and edges of a bulk crystal in our DFT code (2 atoms): 6 s on 16 vCPUs (Intel Xeon).", "HSE06 band edges of a bulk crystal in our DFT code (2 atoms): 8 s on 16 vCPUs (Intel Xeon).", "r²SCAN+rVV10 relaxation of a slab in our DFT code, 2 runs (120 to 240 atoms): 287 to 3,877 s each on 16 vCPUs (Intel Xeon).", "r²SCAN+rVV10 single point of a slab in our DFT code, 2 runs (120 to 240 atoms): 377 to 4,587 s each on 16 vCPUs (AMD EPYC, Intel Xeon).", "r²SCAN+rVV10 relaxation of a slab in our DFT code (120 atoms): 47 s on 16 vCPUs (AMD EPYC).", "r²SCAN+rVV10 single point of a slab in our DFT code (120 atoms): 95 s on 16 vCPUs (Intel Xeon)."]}